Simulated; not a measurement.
{"series": "Thermal ALD from Ti(N(CH3)2)2Cl2 and SiH4", "what_changes": "the film or its face", "about": "These values are gathered from the members' own records, and the series may have further members that aren't given here. A pair of members is compared in the methods that have both. The methods disagree on it if two put it in opposite orders, each by more than any stated margin, and it's otherwise too close to tell if one is within that margin. Signs are counted likewise. A percentage is null where the mean size is within the margin. Agreement between methods doesn't show that they're right.", "quantities": [{"quantity": "the lowest temperature at which the precursor by itself goes on depositing its metal, or a carbide, nitride, oxide or phosphide of it, in K", "methods_and_checks": ["Our own mean-field simulations of thermal ALD on one face of the film, every 25 °C from 50 to 650 °C, with rate constants from plane-wave DFT: rev-vdW-DF2's structures and vibrations, and each functional's single points. Doses are 10 Pa of the precursor for 2 s and 100 Pa of each co-reactant for 10 s. optB88-vdW is close kin to rev-vdW-DF2, and RPBE has no dispersion, which can give a molecule a false barrier to landing. The model has only the film's own surface and buries free carbon only where a quantity says so, so it can miss the decomposition that ends a real window. It assumes that by-products never return, so that an uphill cycle can run, that a dose of Si or B limits itself, and that just one layer of a compound film can react in a cycle, and mixes freely. It also assumes that H and a co-reactant's own species don't crowd the precursor's, though in DFT's layers they do. Many windows rest on that, so a note gives rev-vdW-DF2's value with shared crowding where it differs. Each cycle has its own list of steps, whose choice can change a carbon-bearing precursor's growth hundreds of times, and decide whether there is any. A full layer can jam, since a step's products need their whole size in it, which can give a false lack of growth. Growth can be very sensitive to those sizes: making one residue 7% smaller cut one cycle's a hundredfold, and giving fragments that differ only in H their own sizes, in place of one, moved some onsets by over 200 K, in several functionals alike. Growth counts as the film's where it's near its composition, the precursor doesn't go on depositing with its residues, and no one foreign solid stays favoured, with over one atom a nm² of its foreign elements on the face, through all the doses (in unlimited growth, the precursor's) of the last cycle, or of most of the last ones where they swing. One usually is after some dose, so a real film may be impure. Growth doesn't count as self-limited where a longer dose of the precursor, or of a co-reactant with Al or Zn, was found to raise the deposit steeply, to several layers. All four functionals put every checked deposition from a halide, a carbonyl or RuO4 too far uphill, by about half of its enthalpy's mean size, so a lack of growth, or etching, may be false even where they agree. This model missed our pass mark against published processes (70% of each outcome right, and temperatures within 50 K, better than guessing their median and 75% in order). So did an earlier version, whose cases guided its changes. It ran at its own doses, on flat faces, and is fitted to no case, but wasn't built blind to any. Growth counted, self-limited or not, at any temperature that the paper tried, unless one foreign solid stayed favoured. The figures are rev-vdW-DF2's. Its new cases are too few for a pass. Of 6 processes that grew the metal, it grew it in 3, but all of those are just old cases with one more dose. In 6 that grew an oxide or a nitride, it grew no metal, but nothing else either. For 7 precursors, its temperatures of decomposition were a mean 219 K from the published ones (42% of the absolute temperature; +162 K with its sign), or 120 K (23%; +40 K) if their carbon can become graphite, against 85 K for guessing their median. Many of the published ones are only upper bounds, and one is disputed. On the old cases, which are no test of the changes, it grew the metal in 19 of the 24 that did (RPBE in 4, and rev-vdW-DF2 in 2 if every adsorbate crowds every other), and wrongly in 3 of the 11 that didn't. It was off by 78 K (16%; +58 K) in 18 lowest reported temperatures of growth, against 47 K for guessing, and by 267 K (50%; +255 K) in 8 of decomposition, or 126 K (24%; +37 K) with graphite, against 86 K. Temperatures outside 50 to 650 °C count as those ends, and without graphite 9 of the 15 precursors didn't decompose below 650 °C. Most of the processes that grew the metal burn the ligands of Ru, Rh or Ir, and none confirms the model's growth from a chloride, or of a silicide or an aluminide. The model also missed our pass mark on published processes for Co, Cu, Ni, Pt, W and four nitrides, with no silicide or aluminide among them. They were listed beforehand, but the model was then changed after runs on closely related cycles, and a few weren't calculated. In rev-vdW-DF2 it grew the metal in 13 of 15 that did (7 if every adsorbate crowds every other, and 4 in RPBE), though two of those were only a Cu precursor's own decomposition. The count stayed at 13 until more of nitrogen's steps were added, which made it 14, but that came after these results had been seen, so the gain is no test. It grew the metal in just 2 of 12 more that had been set aside as poorer tests. It grew a conducting nitride in 2 of 10 that did, and only from 450 °C. Of 28 that gave an oxide, another nitride or nothing, it wrongly grew the conductor in 11 (4 with that crowding), and nothing in 14. With O₂ or O₃ as the only co-reactant, all 12 processes of Co, Cu, Ni and W really gave oxides, but it gave the metal in 7. It was off by a mean 122 K (23% of the absolute temperature; +89 K with its sign) in 11 lowest reported temperatures of growth, most of all on the nitrides, against 79 K for guessing their median. In 11 temperatures of decomposition, many only bounds and none on Cu or Ni, it was off by 264 K (51%; +264 K), or 135 K (26%; +84 K) with graphite, against 66 K. Those figures count as 650 °C the 2 that didn't grow below that, and the 7 that didn't decompose (1 with graphite)."], "members": [{"member": "C49-TiSi₂(021)", "note": "No temperature can be given in RPBE. With shared crowding, 798 K. Any metal from the precursor by itself grows at this compound face's rates, though it would soon cover the face, so such growth may be false. The precursor's carbon has no sink in the model's main runs, so any that stays shuts the face, and limits the growth by assumption. A lack of deposition by the precursor alone, or a window's upper end, is therefore no sign that it's stable. In the other limit, if its carbon can also become graphite with no barrier, which may be too easy, the precursor alone first goes on depositing at 175 °C in rev-vdW-DF2. Only bare C atoms and chains become graphite, so any other fragments can jam the face, and delay that by over 100 K.", "rev-vdW-DF2": 548.0, "r²SCAN+rVV10": 598.0, "optB88-vdW": 548.0}, {"member": "C54-TiSi₂(111)", "note": "No temperature can be given in RPBE. Any metal from the precursor by itself grows at this compound face's rates, though it would soon cover the face, so such growth may be false. The precursor's carbon has no sink in the model's main runs, so any that stays shuts the face, and limits the growth by assumption. A lack of deposition by the precursor alone, or a window's upper end, is therefore no sign that it's stable. In the other limit, if its carbon can also become graphite with no barrier, which may be too easy, the precursor alone first goes on depositing at 225 °C in rev-vdW-DF2. Only bare C atoms and chains become graphite, so any other fragments can jam the face, and delay that by over 100 K. Near or below the simulated amounts of C*, DFT's layers rebuild the face or react, so their saturation is unsure, and a real face may go on reacting.", "rev-vdW-DF2": 523.0, "r²SCAN+rVV10": 573.0, "optB88-vdW": 548.0}, {"member": "C54-TiSi₂(131)", "note": "No temperature can be given in RPBE. With shared crowding, 823 K. Any metal from the precursor by itself grows at this compound face's rates, though it would soon cover the face, so such growth may be false. The precursor's carbon has no sink in the model's main runs, so any that stays shuts the face, and limits the growth by assumption. A lack of deposition by the precursor alone, or a window's upper end, is therefore no sign that it's stable. In the other limit, if its carbon can also become graphite with no barrier, which may be too easy, the precursor alone first goes on depositing at 500 °C in rev-vdW-DF2. Only bare C atoms and chains become graphite, so any other fragments can jam the face, and delay that by over 100 K.", "rev-vdW-DF2": 773.0, "r²SCAN+rVV10": 848.0, "optB88-vdW": 823.0}, {"member": "Ti₅Si₃(0001)", "note": "With shared crowding, 598 K. Any metal from the precursor by itself grows at this compound face's rates, though it would soon cover the face, so such growth may be false. The precursor's carbon has no sink in the model's main runs, so any that stays shuts the face, and limits the growth by assumption. A lack of deposition by the precursor alone, or a window's upper end, is therefore no sign that it's stable. In the other limit, if its carbon can also become graphite with no barrier, which may be too easy, the precursor alone first goes on depositing at 300 °C in rev-vdW-DF2. Only bare C atoms and chains become graphite, so any other fragments can jam the face, and delay that by over 100 K.", "rev-vdW-DF2": 573.0, "r²SCAN+rVV10": 623.0, "optB88-vdW": 598.0, "RPBE": 673.0}], "agreement": {"all methods but RPBE": {"on_each_member's_sign": {"agree": 4, "disagree": 0}, "on_each_pair's_order": {"agree": 4, "disagree": 0, "too_close_to_tell": 2}}, "all methods": {"on_each_member's_sign": {"agree": 4, "disagree": 0}, "on_each_pair's_order": {"agree": 4, "disagree": 0, "too_close_to_tell": 2}}, "r²SCAN+rVV10 against rev-vdW-DF2": {"on_each_member's_sign": {"agree": 4, "disagree": 0}, "on_each_pair's_order": {"agree": 4, "disagree": 0, "too_close_to_tell": 2}, "mean_difference": 56.2, "mean_absolute_difference_as_percent_of_the_mean_size": 9.3, "mean_absolute_difference_in_changes_between_members_as_percent_of_their_mean_size": 9.7}, "optB88-vdW against rev-vdW-DF2": {"on_each_member's_sign": {"agree": 4, "disagree": 0}, "on_each_pair's_order": {"agree": 4, "disagree": 0, "too_close_to_tell": 2}, "mean_absolute_difference_as_percent_of_the_mean_size": 4.1, "mean_absolute_difference_in_changes_between_members_as_percent_of_their_mean_size": 19.4}}}, {"quantity": "the lowest temperature at which one dose of the precursor by itself leaves a C atom a nm² in broken ligands, in K", "methods_and_checks": ["Our own mean-field simulations of thermal ALD on one face of the film, every 25 °C from 50 to 650 °C, with rate constants from plane-wave DFT: rev-vdW-DF2's structures and vibrations, and each functional's single points. Doses are 10 Pa of the precursor for 2 s and 100 Pa of each co-reactant for 10 s. optB88-vdW is close kin to rev-vdW-DF2, and RPBE has no dispersion, which can give a molecule a false barrier to landing. The model has only the film's own surface and buries free carbon only where a quantity says so, so it can miss the decomposition that ends a real window. It assumes that by-products never return, so that an uphill cycle can run, that a dose of Si or B limits itself, and that just one layer of a compound film can react in a cycle, and mixes freely. It also assumes that H and a co-reactant's own species don't crowd the precursor's, though in DFT's layers they do. Many windows rest on that, so a note gives rev-vdW-DF2's value with shared crowding where it differs. Each cycle has its own list of steps, whose choice can change a carbon-bearing precursor's growth hundreds of times, and decide whether there is any. A full layer can jam, since a step's products need their whole size in it, which can give a false lack of growth. Growth can be very sensitive to those sizes: making one residue 7% smaller cut one cycle's a hundredfold, and giving fragments that differ only in H their own sizes, in place of one, moved some onsets by over 200 K, in several functionals alike. Growth counts as the film's where it's near its composition, the precursor doesn't go on depositing with its residues, and no one foreign solid stays favoured, with over one atom a nm² of its foreign elements on the face, through all the doses (in unlimited growth, the precursor's) of the last cycle, or of most of the last ones where they swing. One usually is after some dose, so a real film may be impure. Growth doesn't count as self-limited where a longer dose of the precursor, or of a co-reactant with Al or Zn, was found to raise the deposit steeply, to several layers. All four functionals put every checked deposition from a halide, a carbonyl or RuO4 too far uphill, by about half of its enthalpy's mean size, so a lack of growth, or etching, may be false even where they agree. This model missed our pass mark against published processes (70% of each outcome right, and temperatures within 50 K, better than guessing their median and 75% in order). So did an earlier version, whose cases guided its changes. It ran at its own doses, on flat faces, and is fitted to no case, but wasn't built blind to any. Growth counted, self-limited or not, at any temperature that the paper tried, unless one foreign solid stayed favoured. The figures are rev-vdW-DF2's. Its new cases are too few for a pass. Of 6 processes that grew the metal, it grew it in 3, but all of those are just old cases with one more dose. In 6 that grew an oxide or a nitride, it grew no metal, but nothing else either. For 7 precursors, its temperatures of decomposition were a mean 219 K from the published ones (42% of the absolute temperature; +162 K with its sign), or 120 K (23%; +40 K) if their carbon can become graphite, against 85 K for guessing their median. Many of the published ones are only upper bounds, and one is disputed. On the old cases, which are no test of the changes, it grew the metal in 19 of the 24 that did (RPBE in 4, and rev-vdW-DF2 in 2 if every adsorbate crowds every other), and wrongly in 3 of the 11 that didn't. It was off by 78 K (16%; +58 K) in 18 lowest reported temperatures of growth, against 47 K for guessing, and by 267 K (50%; +255 K) in 8 of decomposition, or 126 K (24%; +37 K) with graphite, against 86 K. Temperatures outside 50 to 650 °C count as those ends, and without graphite 9 of the 15 precursors didn't decompose below 650 °C. Most of the processes that grew the metal burn the ligands of Ru, Rh or Ir, and none confirms the model's growth from a chloride, or of a silicide or an aluminide. The model also missed our pass mark on published processes for Co, Cu, Ni, Pt, W and four nitrides, with no silicide or aluminide among them. They were listed beforehand, but the model was then changed after runs on closely related cycles, and a few weren't calculated. In rev-vdW-DF2 it grew the metal in 13 of 15 that did (7 if every adsorbate crowds every other, and 4 in RPBE), though two of those were only a Cu precursor's own decomposition. The count stayed at 13 until more of nitrogen's steps were added, which made it 14, but that came after these results had been seen, so the gain is no test. It grew the metal in just 2 of 12 more that had been set aside as poorer tests. It grew a conducting nitride in 2 of 10 that did, and only from 450 °C. Of 28 that gave an oxide, another nitride or nothing, it wrongly grew the conductor in 11 (4 with that crowding), and nothing in 14. With O₂ or O₃ as the only co-reactant, all 12 processes of Co, Cu, Ni and W really gave oxides, but it gave the metal in 7. It was off by a mean 122 K (23% of the absolute temperature; +89 K with its sign) in 11 lowest reported temperatures of growth, most of all on the nitrides, against 79 K for guessing their median. In 11 temperatures of decomposition, many only bounds and none on Cu or Ni, it was off by 264 K (51%; +264 K), or 135 K (26%; +84 K) with graphite, against 66 K. Those figures count as 650 °C the 2 that didn't grow below that, and the 7 that didn't decompose (1 with graphite)."], "members": [{"member": "C49-TiSi₂(021)", "note": "None up to 923 K in RPBE. Perhaps lower in rev-vdW-DF2, r²SCAN+rVV10 and optB88-vdW. Any metal from the precursor by itself grows at this compound face's rates, though it would soon cover the face, so such growth may be false. The precursor's carbon has no sink in the model's main runs, so any that stays shuts the face, and limits the growth by assumption. A lack of deposition by the precursor alone, or a window's upper end, is therefore no sign that it's stable. In the other limit, if its carbon can also become graphite with no barrier, which may be too easy, the precursor alone first goes on depositing at 175 °C in rev-vdW-DF2. Only bare C atoms and chains become graphite, so any other fragments can jam the face, and delay that by over 100 K.", "rev-vdW-DF2": 323.0, "r²SCAN+rVV10": 323.0, "optB88-vdW": 323.0}, {"member": "C54-TiSi₂(111)", "note": "None up to 923 K in RPBE. With shared crowding, 398 K. Any metal from the precursor by itself grows at this compound face's rates, though it would soon cover the face, so such growth may be false. The precursor's carbon has no sink in the model's main runs, so any that stays shuts the face, and limits the growth by assumption. A lack of deposition by the precursor alone, or a window's upper end, is therefore no sign that it's stable. In the other limit, if its carbon can also become graphite with no barrier, which may be too easy, the precursor alone first goes on depositing at 225 °C in rev-vdW-DF2. Only bare C atoms and chains become graphite, so any other fragments can jam the face, and delay that by over 100 K. Near or below the simulated amounts of C*, DFT's layers rebuild the face or react, so their saturation is unsure, and a real face may go on reacting.", "rev-vdW-DF2": 373.0, "r²SCAN+rVV10": 423.0, "optB88-vdW": 423.0}, {"member": "C54-TiSi₂(131)", "note": "Perhaps lower in rev-vdW-DF2, r²SCAN+rVV10, optB88-vdW and RPBE. Any metal from the precursor by itself grows at this compound face's rates, though it would soon cover the face, so such growth may be false. The precursor's carbon has no sink in the model's main runs, so any that stays shuts the face, and limits the growth by assumption. A lack of deposition by the precursor alone, or a window's upper end, is therefore no sign that it's stable. In the other limit, if its carbon can also become graphite with no barrier, which may be too easy, the precursor alone first goes on depositing at 500 °C in rev-vdW-DF2. Only bare C atoms and chains become graphite, so any other fragments can jam the face, and delay that by over 100 K.", "rev-vdW-DF2": 323.0, "r²SCAN+rVV10": 323.0, "optB88-vdW": 323.0, "RPBE": 323.0}, {"member": "Ti₅Si₃(0001)", "note": "Perhaps lower in rev-vdW-DF2, r²SCAN+rVV10, optB88-vdW and RPBE. Any metal from the precursor by itself grows at this compound face's rates, though it would soon cover the face, so such growth may be false. The precursor's carbon has no sink in the model's main runs, so any that stays shuts the face, and limits the growth by assumption. A lack of deposition by the precursor alone, or a window's upper end, is therefore no sign that it's stable. In the other limit, if its carbon can also become graphite with no barrier, which may be too easy, the precursor alone first goes on depositing at 300 °C in rev-vdW-DF2. Only bare C atoms and chains become graphite, so any other fragments can jam the face, and delay that by over 100 K.", "rev-vdW-DF2": 323.0, "r²SCAN+rVV10": 323.0, "optB88-vdW": 323.0, "RPBE": 323.0}], "agreement": {"all methods but RPBE": {"on_each_member's_sign": {"agree": 4, "disagree": 0}, "on_each_pair's_order": {"agree": 3, "disagree": 0, "too_close_to_tell": 3}}, "all methods": {"on_each_member's_sign": {"agree": 4, "disagree": 0}, "on_each_pair's_order": {"agree": 3, "disagree": 0, "too_close_to_tell": 3}}, "r²SCAN+rVV10 against rev-vdW-DF2": {"on_each_member's_sign": {"agree": 4, "disagree": 0}, "on_each_pair's_order": {"agree": 3, "disagree": 0, "too_close_to_tell": 3}, "mean_difference": 12.5, "mean_absolute_difference_as_percent_of_the_mean_size": 3.7, "mean_absolute_difference_in_changes_between_members_as_percent_of_their_mean_size": null}, "optB88-vdW against rev-vdW-DF2": {"on_each_member's_sign": {"agree": 4, "disagree": 0}, "on_each_pair's_order": {"agree": 3, "disagree": 0, "too_close_to_tell": 3}, "mean_difference": 12.5, "mean_absolute_difference_as_percent_of_the_mean_size": 3.7, "mean_absolute_difference_in_changes_between_members_as_percent_of_their_mean_size": null}, "RPBE against rev-vdW-DF2": {"on_each_member's_sign": {"agree": 2, "disagree": 0}, "on_each_pair's_order": {"agree": 0, "disagree": 0, "too_close_to_tell": 1}, "mean_difference": 0.0, "mean_absolute_difference_as_percent_of_the_mean_size": 0.0, "mean_absolute_difference_in_changes_between_members_as_percent_of_their_mean_size": null}}}, {"quantity": "the lowest temperature at which the precursor by itself goes on depositing if its carbon can also become graphite with no barrier, in K", "methods_and_checks": ["Our own mean-field simulations of thermal ALD on one face of the film, every 25 °C from 50 to 650 °C, with rate constants from plane-wave DFT: rev-vdW-DF2's structures and vibrations, and each functional's single points. Doses are 10 Pa of the precursor for 2 s and 100 Pa of each co-reactant for 10 s. optB88-vdW is close kin to rev-vdW-DF2, and RPBE has no dispersion, which can give a molecule a false barrier to landing. The model has only the film's own surface and buries free carbon only where a quantity says so, so it can miss the decomposition that ends a real window. It assumes that by-products never return, so that an uphill cycle can run, that a dose of Si or B limits itself, and that just one layer of a compound film can react in a cycle, and mixes freely. It also assumes that H and a co-reactant's own species don't crowd the precursor's, though in DFT's layers they do. Many windows rest on that, so a note gives rev-vdW-DF2's value with shared crowding where it differs. Each cycle has its own list of steps, whose choice can change a carbon-bearing precursor's growth hundreds of times, and decide whether there is any. A full layer can jam, since a step's products need their whole size in it, which can give a false lack of growth. Growth can be very sensitive to those sizes: making one residue 7% smaller cut one cycle's a hundredfold, and giving fragments that differ only in H their own sizes, in place of one, moved some onsets by over 200 K, in several functionals alike. Growth counts as the film's where it's near its composition, the precursor doesn't go on depositing with its residues, and no one foreign solid stays favoured, with over one atom a nm² of its foreign elements on the face, through all the doses (in unlimited growth, the precursor's) of the last cycle, or of most of the last ones where they swing. One usually is after some dose, so a real film may be impure. Growth doesn't count as self-limited where a longer dose of the precursor, or of a co-reactant with Al or Zn, was found to raise the deposit steeply, to several layers. All four functionals put every checked deposition from a halide, a carbonyl or RuO4 too far uphill, by about half of its enthalpy's mean size, so a lack of growth, or etching, may be false even where they agree. This model missed our pass mark against published processes (70% of each outcome right, and temperatures within 50 K, better than guessing their median and 75% in order). So did an earlier version, whose cases guided its changes. It ran at its own doses, on flat faces, and is fitted to no case, but wasn't built blind to any. Growth counted, self-limited or not, at any temperature that the paper tried, unless one foreign solid stayed favoured. The figures are rev-vdW-DF2's. Its new cases are too few for a pass. Of 6 processes that grew the metal, it grew it in 3, but all of those are just old cases with one more dose. In 6 that grew an oxide or a nitride, it grew no metal, but nothing else either. For 7 precursors, its temperatures of decomposition were a mean 219 K from the published ones (42% of the absolute temperature; +162 K with its sign), or 120 K (23%; +40 K) if their carbon can become graphite, against 85 K for guessing their median. Many of the published ones are only upper bounds, and one is disputed. On the old cases, which are no test of the changes, it grew the metal in 19 of the 24 that did (RPBE in 4, and rev-vdW-DF2 in 2 if every adsorbate crowds every other), and wrongly in 3 of the 11 that didn't. It was off by 78 K (16%; +58 K) in 18 lowest reported temperatures of growth, against 47 K for guessing, and by 267 K (50%; +255 K) in 8 of decomposition, or 126 K (24%; +37 K) with graphite, against 86 K. Temperatures outside 50 to 650 °C count as those ends, and without graphite 9 of the 15 precursors didn't decompose below 650 °C. Most of the processes that grew the metal burn the ligands of Ru, Rh or Ir, and none confirms the model's growth from a chloride, or of a silicide or an aluminide. The model also missed our pass mark on published processes for Co, Cu, Ni, Pt, W and four nitrides, with no silicide or aluminide among them. They were listed beforehand, but the model was then changed after runs on closely related cycles, and a few weren't calculated. In rev-vdW-DF2 it grew the metal in 13 of 15 that did (7 if every adsorbate crowds every other, and 4 in RPBE), though two of those were only a Cu precursor's own decomposition. The count stayed at 13 until more of nitrogen's steps were added, which made it 14, but that came after these results had been seen, so the gain is no test. It grew the metal in just 2 of 12 more that had been set aside as poorer tests. It grew a conducting nitride in 2 of 10 that did, and only from 450 °C. Of 28 that gave an oxide, another nitride or nothing, it wrongly grew the conductor in 11 (4 with that crowding), and nothing in 14. With O₂ or O₃ as the only co-reactant, all 12 processes of Co, Cu, Ni and W really gave oxides, but it gave the metal in 7. It was off by a mean 122 K (23% of the absolute temperature; +89 K with its sign) in 11 lowest reported temperatures of growth, most of all on the nitrides, against 79 K for guessing their median. In 11 temperatures of decomposition, many only bounds and none on Cu or Ni, it was off by 264 K (51%; +264 K), or 135 K (26%; +84 K) with graphite, against 66 K. Those figures count as 650 °C the 2 that didn't grow below that, and the 7 that didn't decompose (1 with graphite)."], "members": [{"member": "C49-TiSi₂(021)", "note": "No temperature can be given in RPBE. With shared crowding, 798 K. Any metal from the precursor by itself grows at this compound face's rates, though it would soon cover the face, so such growth may be false. The precursor's carbon has no sink in the model's main runs, so any that stays shuts the face, and limits the growth by assumption. A lack of deposition by the precursor alone, or a window's upper end, is therefore no sign that it's stable. In the other limit, if its carbon can also become graphite with no barrier, which may be too easy, the precursor alone first goes on depositing at 175 °C in rev-vdW-DF2. Only bare C atoms and chains become graphite, so any other fragments can jam the face, and delay that by over 100 K.", "rev-vdW-DF2": 448.0, "r²SCAN+rVV10": 548.0, "optB88-vdW": 523.0}, {"member": "C54-TiSi₂(111)", "note": "No temperature can be given in RPBE. Any metal from the precursor by itself grows at this compound face's rates, though it would soon cover the face, so such growth may be false. The precursor's carbon has no sink in the model's main runs, so any that stays shuts the face, and limits the growth by assumption. A lack of deposition by the precursor alone, or a window's upper end, is therefore no sign that it's stable. In the other limit, if its carbon can also become graphite with no barrier, which may be too easy, the precursor alone first goes on depositing at 225 °C in rev-vdW-DF2. Only bare C atoms and chains become graphite, so any other fragments can jam the face, and delay that by over 100 K. Near or below the simulated amounts of C*, DFT's layers rebuild the face or react, so their saturation is unsure, and a real face may go on reacting.", "rev-vdW-DF2": 498.0, "r²SCAN+rVV10": 523.0, "optB88-vdW": 498.0}, {"member": "C54-TiSi₂(131)", "note": "No temperature can be given in RPBE. With shared crowding, 823 K. Any metal from the precursor by itself grows at this compound face's rates, though it would soon cover the face, so such growth may be false. The precursor's carbon has no sink in the model's main runs, so any that stays shuts the face, and limits the growth by assumption. A lack of deposition by the precursor alone, or a window's upper end, is therefore no sign that it's stable. In the other limit, if its carbon can also become graphite with no barrier, which may be too easy, the precursor alone first goes on depositing at 500 °C in rev-vdW-DF2. Only bare C atoms and chains become graphite, so any other fragments can jam the face, and delay that by over 100 K.", "rev-vdW-DF2": 773.0, "r²SCAN+rVV10": 773.0, "optB88-vdW": 823.0}, {"member": "Ti₅Si₃(0001)", "note": "With shared crowding, 598 K. Any metal from the precursor by itself grows at this compound face's rates, though it would soon cover the face, so such growth may be false. The precursor's carbon has no sink in the model's main runs, so any that stays shuts the face, and limits the growth by assumption. A lack of deposition by the precursor alone, or a window's upper end, is therefore no sign that it's stable. In the other limit, if its carbon can also become graphite with no barrier, which may be too easy, the precursor alone first goes on depositing at 300 °C in rev-vdW-DF2. Only bare C atoms and chains become graphite, so any other fragments can jam the face, and delay that by over 100 K.", "rev-vdW-DF2": 573.0, "r²SCAN+rVV10": 623.0, "optB88-vdW": 598.0, "RPBE": 673.0}], "agreement": {"all methods but RPBE": {"on_each_member's_sign": {"agree": 4, "disagree": 0}, "on_each_pair's_order": {"agree": 5, "disagree": 0, "too_close_to_tell": 1}}, "all methods": {"on_each_member's_sign": {"agree": 4, "disagree": 0}, "on_each_pair's_order": {"agree": 5, "disagree": 0, "too_close_to_tell": 1}}, "r²SCAN+rVV10 against rev-vdW-DF2": {"on_each_member's_sign": {"agree": 4, "disagree": 0}, "on_each_pair's_order": {"agree": 5, "disagree": 0, "too_close_to_tell": 1}, "mean_difference": 43.8, "mean_absolute_difference_as_percent_of_the_mean_size": 7.6, "mean_absolute_difference_in_changes_between_members_as_percent_of_their_mean_size": 31.0}, "optB88-vdW against rev-vdW-DF2": {"on_each_member's_sign": {"agree": 4, "disagree": 0}, "on_each_pair's_order": {"agree": 5, "disagree": 0, "too_close_to_tell": 1}, "mean_difference": 37.5, "mean_absolute_difference_as_percent_of_the_mean_size": 6.5, "mean_absolute_difference_in_changes_between_members_as_percent_of_their_mean_size": 23.8}}}, {"quantity": "the width of the film's window of self-limited growth up to 400 °C, in K (25 for each temperature in it)", "methods_and_checks": ["Our own mean-field simulations of thermal ALD on one face of the film, every 25 °C from 50 to 650 °C, with rate constants from plane-wave DFT: rev-vdW-DF2's structures and vibrations, and each functional's single points. Doses are 10 Pa of the precursor for 2 s and 100 Pa of each co-reactant for 10 s. optB88-vdW is close kin to rev-vdW-DF2, and RPBE has no dispersion, which can give a molecule a false barrier to landing. The model has only the film's own surface and buries free carbon only where a quantity says so, so it can miss the decomposition that ends a real window. It assumes that by-products never return, so that an uphill cycle can run, that a dose of Si or B limits itself, and that just one layer of a compound film can react in a cycle, and mixes freely. It also assumes that H and a co-reactant's own species don't crowd the precursor's, though in DFT's layers they do. Many windows rest on that, so a note gives rev-vdW-DF2's value with shared crowding where it differs. Each cycle has its own list of steps, whose choice can change a carbon-bearing precursor's growth hundreds of times, and decide whether there is any. A full layer can jam, since a step's products need their whole size in it, which can give a false lack of growth. Growth can be very sensitive to those sizes: making one residue 7% smaller cut one cycle's a hundredfold, and giving fragments that differ only in H their own sizes, in place of one, moved some onsets by over 200 K, in several functionals alike. Growth counts as the film's where it's near its composition, the precursor doesn't go on depositing with its residues, and no one foreign solid stays favoured, with over one atom a nm² of its foreign elements on the face, through all the doses (in unlimited growth, the precursor's) of the last cycle, or of most of the last ones where they swing. One usually is after some dose, so a real film may be impure. Growth doesn't count as self-limited where a longer dose of the precursor, or of a co-reactant with Al or Zn, was found to raise the deposit steeply, to several layers. All four functionals put every checked deposition from a halide, a carbonyl or RuO4 too far uphill, by about half of its enthalpy's mean size, so a lack of growth, or etching, may be false even where they agree. This model missed our pass mark against published processes (70% of each outcome right, and temperatures within 50 K, better than guessing their median and 75% in order). So did an earlier version, whose cases guided its changes. It ran at its own doses, on flat faces, and is fitted to no case, but wasn't built blind to any. Growth counted, self-limited or not, at any temperature that the paper tried, unless one foreign solid stayed favoured. The figures are rev-vdW-DF2's. Its new cases are too few for a pass. Of 6 processes that grew the metal, it grew it in 3, but all of those are just old cases with one more dose. In 6 that grew an oxide or a nitride, it grew no metal, but nothing else either. For 7 precursors, its temperatures of decomposition were a mean 219 K from the published ones (42% of the absolute temperature; +162 K with its sign), or 120 K (23%; +40 K) if their carbon can become graphite, against 85 K for guessing their median. Many of the published ones are only upper bounds, and one is disputed. On the old cases, which are no test of the changes, it grew the metal in 19 of the 24 that did (RPBE in 4, and rev-vdW-DF2 in 2 if every adsorbate crowds every other), and wrongly in 3 of the 11 that didn't. It was off by 78 K (16%; +58 K) in 18 lowest reported temperatures of growth, against 47 K for guessing, and by 267 K (50%; +255 K) in 8 of decomposition, or 126 K (24%; +37 K) with graphite, against 86 K. Temperatures outside 50 to 650 °C count as those ends, and without graphite 9 of the 15 precursors didn't decompose below 650 °C. Most of the processes that grew the metal burn the ligands of Ru, Rh or Ir, and none confirms the model's growth from a chloride, or of a silicide or an aluminide. The model also missed our pass mark on published processes for Co, Cu, Ni, Pt, W and four nitrides, with no silicide or aluminide among them. They were listed beforehand, but the model was then changed after runs on closely related cycles, and a few weren't calculated. In rev-vdW-DF2 it grew the metal in 13 of 15 that did (7 if every adsorbate crowds every other, and 4 in RPBE), though two of those were only a Cu precursor's own decomposition. The count stayed at 13 until more of nitrogen's steps were added, which made it 14, but that came after these results had been seen, so the gain is no test. It grew the metal in just 2 of 12 more that had been set aside as poorer tests. It grew a conducting nitride in 2 of 10 that did, and only from 450 °C. Of 28 that gave an oxide, another nitride or nothing, it wrongly grew the conductor in 11 (4 with that crowding), and nothing in 14. With O₂ or O₃ as the only co-reactant, all 12 processes of Co, Cu, Ni and W really gave oxides, but it gave the metal in 7. It was off by a mean 122 K (23% of the absolute temperature; +89 K with its sign) in 11 lowest reported temperatures of growth, most of all on the nitrides, against 79 K for guessing their median. In 11 temperatures of decomposition, many only bounds and none on Cu or Ni, it was off by 264 K (51%; +264 K), or 135 K (26%; +84 K) with graphite, against 66 K. Those figures count as 650 °C the 2 that didn't grow below that, and the 7 that didn't decompose (1 with graphite)."], "members": [{"member": "C49-TiSi₂(021)", "note": "Any metal from the precursor by itself grows at this compound face's rates, though it would soon cover the face, so such growth may be false. The precursor's carbon has no sink in the model's main runs, so any that stays shuts the face, and limits the growth by assumption. A lack of deposition by the precursor alone, or a window's upper end, is therefore no sign that it's stable. In the other limit, if its carbon can also become graphite with no barrier, which may be too easy, the precursor alone first goes on depositing at 175 °C in rev-vdW-DF2. Only bare C atoms and chains become graphite, so any other fragments can jam the face, and delay that by over 100 K. ", "rev-vdW-DF2": 0.0, "r²SCAN+rVV10": 0.0, "optB88-vdW": 0.0, "RPBE": 0.0}, {"member": "C54-TiSi₂(111)", "note": "Any metal from the precursor by itself grows at this compound face's rates, though it would soon cover the face, so such growth may be false. The precursor's carbon has no sink in the model's main runs, so any that stays shuts the face, and limits the growth by assumption. A lack of deposition by the precursor alone, or a window's upper end, is therefore no sign that it's stable. In the other limit, if its carbon can also become graphite with no barrier, which may be too easy, the precursor alone first goes on depositing at 225 °C in rev-vdW-DF2. Only bare C atoms and chains become graphite, so any other fragments can jam the face, and delay that by over 100 K. Near or below the simulated amounts of C* and Si*, DFT's layers rebuild the face or react, so their saturation is unsure, and a real face may go on reacting.", "rev-vdW-DF2": 0.0, "r²SCAN+rVV10": 0.0, "optB88-vdW": 0.0, "RPBE": 0.0}, {"member": "C54-TiSi₂(131)", "note": "Any metal from the precursor by itself grows at this compound face's rates, though it would soon cover the face, so such growth may be false. The precursor's carbon has no sink in the model's main runs, so any that stays shuts the face, and limits the growth by assumption. A lack of deposition by the precursor alone, or a window's upper end, is therefore no sign that it's stable. In the other limit, if its carbon can also become graphite with no barrier, which may be too easy, the precursor alone first goes on depositing at 500 °C in rev-vdW-DF2. Only bare C atoms and chains become graphite, so any other fragments can jam the face, and delay that by over 100 K. Growth counts as self-limited at 650 °C in optB88-vdW, but may not be saturated, since at up to 100 K less the deposit rises steeply with a longer dose. Near or below the simulated amounts of Si*, DFT's layers rebuild the face or react, so their saturation is unsure, and a real face may go on reacting.", "rev-vdW-DF2": 0.0, "r²SCAN+rVV10": 0.0, "optB88-vdW": 0.0, "RPBE": 0.0}, {"member": "Ti₅Si₃(0001)", "note": "With shared crowding, 25 K. Any metal from the precursor by itself grows at this compound face's rates, though it would soon cover the face, so such growth may be false. The precursor's carbon has no sink in the model's main runs, so any that stays shuts the face, and limits the growth by assumption. A lack of deposition by the precursor alone, or a window's upper end, is therefore no sign that it's stable. In the other limit, if its carbon can also become graphite with no barrier, which may be too easy, the precursor alone first goes on depositing at 300 °C in rev-vdW-DF2. Only bare C atoms and chains become graphite, so any other fragments can jam the face, and delay that by over 100 K. At 275 °C in r²SCAN+rVV10 the cycles don't settle, but swing, and their mean is given. Such swings need the model's uniform layer, and may not be real.", "rev-vdW-DF2": 0.0, "r²SCAN+rVV10": 0.0, "optB88-vdW": 0.0}]}]}